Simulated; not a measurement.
{"formula": "Zr4IrBi2", "space_group": "I4/mcm", "property": "plasma frequency and Fermi velocity", "method": {"name": "r²SCAN", "program": "The DFT code and BoltzTraP2 26.3.1", "known_error": "In our tests on 28 metals, its plasma frequencies missed the measured ones by 13% in the median and were mostly too high, most of all in the magnets Fe and FeSn, at 1.7 and 2.6 times the measured."}, "notes": ["BoltzTraP2 interpolated the bands from 210 irreducible k-points. The sums over the Fermi surface are at 300 K, without spin–orbit coupling. The plasma frequency is Drude's, unscreened. All electrons are taken to have one mean free path λ, which isn't calculated. Correlations that make electrons heavier are left out."], "structure": {"cell": {"a": 11.212, "c": 5.363}, "sites": [["Zr", "16k", 0.0837, 0.2022, 0], ["Ir", "4a", 0, 0, 0.25], ["Bi", "8h", 0.1419, 0.6419, 0]], "relaxed_in": "r²SCAN", "starting_structure": "a guess, made by putting other elements into a structure that a learned potential had relaxed, and scaling its cell"}, "values": {"plasma_frequency_eV": 2.02, "rms_fermi_velocity_1e5_m_per_s": 3.11, "resistivity_times_mean_free_path_1e-16_ohm_m2": 39.2, "lowest_plasma_frequency_eV": 1.43, "highest_plasma_frequency_eV": 2.86, "resistivity_times_mean_free_path_along_best_axis_1e-16_ohm_m2": 18.0, "resistivity_times_mean_free_path_along_worst_axis_1e-16_ohm_m2": 94.8}, "ground_state": {"method": "r²SCAN", "program": "dft", "energy_above_hull_meV_per_atom": 0, "magnetic_order": "none"}, "notes_on_the_results": {"notes": ["The plasma frequency is 1.43 eV in the ab plane and 2.86 along c, with a root mean square of 2.02. On their own k-mesh, these sums have 0.39 states per eV and atom at the Fermi level.", "The resistivity times λ is 94.8 × 10⁻¹⁶ Ω m² in the ab plane and 18.0 along c, with a harmonic mean of 39.2."]}, "run_times": {"this_property": ["r²SCAN single point with band energies, 5 runs (14 atoms, 160 k-points): from 13 s (bands at 42 k-points) to 41 s (bands at 320 k-points) on 16 vCPUs (AMD EPYC), summing to 2.1 min.", "BoltzTraP2, band interpolation and Boltzmann transport, 3 runs (14 atoms): from 3 s (9 bands, 42 irreducible k-points) to 4 s (10 bands, 210 irreducible k-points) on 4 vCPUs (AMD EPYC), summing to 10 s.", "Together these used 34 vCPU-minutes."]}}